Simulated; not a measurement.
{"formula": "Cs5Tc2N6", "space_group": "C2/c", "property": "effective masses", "method": {"name": "r²SCAN+rVV10 without spin–orbit coupling or phonons, as the bare bands' conductivity masses, averaged over each edge's carriers at 300 K", "program": "The DFT code and BoltzTraP2 26.3.1"}, "notes": ["A carrier's mass is the harmonic mean over directions.", "The distance to the next band is the least at one k-point, among the states within 0.1 eV of the edge.", "The masses are averaged over magnetic domains.", "The moments are held in their order, which a real crystal may have lost at 300 K. Another order, even of nearly the same energy, can halve or double a heavy mass.", "Values are capped at 50 mₑ. A heavier mass is only rough, and the interpolation's noise can make it far too light.", "The remaining notes are on the crystal's structure and ground state.", "r²SCAN+rVV10 can choose the wrong magnetic order, or give one to a crystal that really has none."], "caution": "Some of these results are doubtful; see the notes after them.", "structure": {"cell": {"a": 11.698, "b": 7.146, "c": 16.081, "beta": 101.17}, "sites": [["Cs", "4e", 0, 0.0574, 0.25], ["Cs", "8f", 0.0652, 0.2418, 0.9922], ["Cs", "8f", 0.1561, 0.4787, 0.7075], ["Tc", "8f", 0.225, 0.3419, 0.4253], ["N", "8f", 0.0843, 0.3921, 0.3704], ["N", "8f", 0.1702, 0.0792, 0.6313], ["N", "8f", 0.246, 0.0801, 0.4572]], "relaxed_in": "r²SCAN+rVV10", "starting_structure": "a guess, made by putting other elements into another crystal's structure, and relaxing or resizing it with learned potentials"}, "values": {"electron_mass_mₑ": "over 50", "electron_masses_by_direction_mₑ": {"along a": 33, "along b": "over 50", "normal to the ab plane": "over 50"}, "electron_density_of_states_mass_mₑ": 10, "effective_density_of_conduction_states_at_300_K_per_cm3": 8.4e+20, "distance_to_the_next_conduction_band_of_its_spin_eV": 0.0, "hole_mass_mₑ": 42, "hole_masses_by_direction_mₑ": {"along a": 21, "along b": 48, "normal to the ab plane": "over 50"}, "hole_density_of_states_mass_mₑ": 10, "effective_density_of_valence_states_at_300_K_per_cm3": 8.4e+20, "distance_to_the_next_valence_band_of_its_spin_eV": 0.0}, "ground_state": {"method": "r²SCAN+rVV10", "program": "dft", "energy_above_hull_meV_per_atom": 12, "magnetic_order": "antiferromagnetic"}, "notes_on_the_results": {"notes": ["Electrons: 32.8 mₑ along a, 52 along b and 240 normal to the ab plane, with a harmonic mean of 56. Their density-of-states mass, with all bands and valleys, is 10.4 mₑ. At the edge's own wavevector, the next band of its spin lies 0.04 eV higher. Among the states within 0.1 eV of the edge, that vertical distance falls to zero.", "Holes: 21.1 mₑ along a, 47.6 along b and 360 normal to the ab plane, with a harmonic mean of 42.2. Their density-of-states mass, with all bands and valleys, is 10.4 mₑ. At the edge's own wavevector, the next band of its spin lies 0.04 eV lower. Among the states within 0.1 eV of the edge, that vertical distance falls to zero.", "The gap of these bands, 0.67 eV, is well under HSE06's, 1.43, so their edges may be other states than the real ones, or have other shapes.", "The magnetic cell is twice as large as the crystal's primitive cell. That folds the bands, so the next band can be the same one, brought from another wavevector.", "A check of the slopes at some points suggests that the interpolation makes the electrons about 12% too heavy.", "The remaining notes are on the crystal's structure and ground state.", "Where a spin is spread over several atoms, as here, the gap in r²SCAN+rVV10 was typically about half of HSE06's in our tests."], "on_the_method": {"known_error": "We have no test on magnets or on bands as narrow as its electrons' and holes', whose masses depend strongly on the functional, and whose real carriers often hop as small polarons."}}, "run_times": {"this_property": ["r²SCAN+rVV10 single point with band energies, 5 runs (52 atoms, 36 k-points, spin-polarised): from 38 s (bands at 1 k-point) to 21 min (bands at 320 k-points) on 16 vCPUs, summing to 37 min.", "BoltzTraP2, band interpolation and Boltzmann transport (52 atoms, 8 bands, 26 irreducible k-points): 2 s on 4 vCPUs (AMD EPYC).", "Together these used 9.8 vCPU-hours."]}}